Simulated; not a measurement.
{"material": "Pnma GeS(100) on P-3m1 BaMg₂As₂(10-11)", "family": "junctions of semiconductors and insulators", "design": {"substrate": "BaMg2As2", "film": "GeS", "fit": 1}, "method": "One abrupt interface between two stoichiometric slabs in vacuum, at 0 K, with the film strained to the substrate. Indices are on the axes of each space group's standard setting. Each crystal was relaxed beforehand in r²SCAN+rVV10 in VASP. The learned potential PET-MAD ranked its faces and endings, and with D3 chose the arrangement, and but for magnetic metals and some other magnets set the film's thinning and inner displacements and each slab's far face, which DFT holds as they are. r²SCAN+rVV10 in our DFT code (PAW, 480 eV, dipole correction) relaxed up to 6 Å on each side of the interface, and the same atoms of each slab alone, for up to three pairs of endings. The values are those of the pair with the highest work of separation less the cost of its two cuts, which is the potential's less what the bare slabs gain in DFT. Band edges are those of the unstrained bulk crystals in HSE06, plus any spin–orbit shift from r²SCAN in VASP, lined up by the atoms' potentials in each slab's middle, and followed to the interface along any field there.", "check_against_measurements": {"summary": "The valence offsets were compared with published measurements on 103 pairs, whatever face was measured, and the conduction offsets on 40, many of them derived from measured gaps. They were 0.91 and 0.93 eV off (root mean square). Half of the valence offsets were within 0.38 eV, but 19 missed by over 1 eV, and the worst by 3.9 eV. Sorted afterwards, those with a face that is said to be made neutral by a partly filled plane, or with a warning of a field, did no better than predicting no change, and those with a gap of over 6 eV were about 1.2 eV off. The work and the dipole are unchecked. About a fifth of the library was added after this comparison: most of its magnets, ordered alloys and semimetals, every crystal of over 24 atoms, and those with Pr, Nd or a noble gas.", "properties": {"valence offset": {"bar": "missed, with a mean error in a change of 0.92 eV, against a bar of 0.35 and 1.76 for predicting no change", "least_change_taken_as_resolved": "0.95 eV"}, "conduction offset": {"bar": "missed, with a mean error in a change of 0.70 eV, against a bar of 0.35 and 1.42 for predicting no change", "least_change_taken_as_resolved": "0.95 eV"}}}, "warnings": ["Nothing tests how far the two crystals would react in time, or whether this interface could be grown. Other faces, endings or oxygen contents can give very different values."], "substrate": {"formula": "BaMg2As2", "space_group": "P-3m1", "lattice_lengths_A": [4.468, 4.468, 7.729], "face": "(10-11)", "cells_in_the_ending": 1, "outer_planes_before_relaxing": "Mg, BaAs at 0.9 Å, As at 1.2 Å, Mg at 2.0 Å", "on_the_relaxed_bare_face": "each element's outermost atom lies at a depth of 0.0 Å for Mg, 0.4 Å for As and 0.5 Å for Ba", "hse06_gap_eV": 1.57, "r2scan_rvv10_gap_without_spin_orbit_coupling_eV": 1.4, "spin_orbit_coupling_included": true, "bare_ionisation_energy_eV": 3.91, "bare_electron_affinity_eV": 2.34}, "film": {"formula": "GeS", "space_group": "Pnma", "lattice_lengths_A": [10.519, 3.602, 4.409], "face": "(100)", "cells_in_the_ending": 1, "outer_planes_before_relaxing": "GeS, GeS at 2.5 Å", "on_the_relaxed_bare_face": "each element's outermost atom lies at a depth of 0.0 Å for Ge and 0.3 Å for S", "note": "The lattice lengths are the unstrained crystal's, and the bare levels the strained film's.", "hse06_gap_eV": 1.69, "r2scan_rvv10_gap_without_spin_orbit_coupling_eV": 1.3, "spin_orbit_coupling_included": true, "bare_ionisation_energy_eV": 5.14, "bare_electron_affinity_eV": 3.45}, "fit": "5 cells of GeS(100) on 2 of BaMg₂As₂(10-11), with [001] along [1-210], in 77.2 Å² and 170 atoms; the film is strained by +1.3% and −4.0% in the plane and +1.0% along its normal", "values": {"valence_offset_eV": -0.42, "conduction_offset_eV": -0.31, "work_of_separation_J_per_m2": 0.59, "shortest_distance_across_A": 2.52, "interface_dipole_eV": 0.81, "alignment": "staggered (type II), with the lower conduction edge in GeS and the higher valence edge in BaMg₂As₂"}, "standard_errors": {}, "definitions": {"valence_offset_eV": "The film's valence edge less the substrate's.", "conduction_offset_eV": "The film's conduction edge less the substrate's.", "work_of_separation_J_per_m2": "The energy to part the interface into two relaxed slabs, with the film still strained.", "shortest_distance_across_A": "The shortest distance between an atom of the substrate and one of the film.", "interface_dipole_eV": "How far joining raises the film's levels against the substrate's, from where a common vacuum level puts them."}, "search": ["the learned potential PET-MAD, with D3's dispersion, relaxed 32 placings, and has a work of separation of 0.58 J/m² for this one", "BaMg₂As₂ ends, before relaxing and in one cell of its face, in Mg, BaAs at 0.9 Å, As at 1.2 Å, Mg at 2.0 Å", "GeS ends, before relaxing and in one cell of its face, in GeS, GeS at 2.5 Å"], "other_endings": [], "bonding": "shortest distance across 2.52 Å (S–Mg, the film's atom first); contacts within 1.17 times their covalent radii and 0.7 Å of both atoms' shortest: S–Mg 1.3 per nm² at 2.52 Å, Ge–As 1.3 per nm² at 2.66 Å, Ge–Mg 1.3 per nm² at 2.81 Å, Ge–Ba 2.6 per nm² at 3.36–3.55 Å, S–Ba 2.6 per nm² at 3.39–3.54 Å", "structure": {"cell_A": [[4.468, 0.0, 0.0], [0.0, 17.287, 0.0], [0.0, 0.0, 64.0]], "symbols": "Mg As Ba As Mg Mg As Ba As Mg Mg As Ba As Mg Mg As Ba As Mg Mg As Ba As Mg Mg As Ba As Mg Mg As Ba As Mg Mg As Ba As Mg Mg As Ba As Mg Mg As Ba As Mg Mg As Ba As Mg Mg As Ba As Mg Mg As Ba As Mg Mg As Ba As Mg Ge S S Ge Ge S S Ge Ge S S Ge Ge S S Ge Ge S S Ge Ge S S Ge Ge S S Ge Ge S S Ge Ge S S Ge Ge S S Ge Ge S S Ge Ge S S Ge Ge S S Ge Ge S S Ge Ge S S Ge Ge S S Ge Ge S S Ge Ge S S Ge Ge S S Ge Ge S S Ge Ge S S Ge Ge S S Ge Ge S S Ge Ge S S Ge Ge S S Ge", "substrate_atoms": 70, "positions_from_the_learned_potential_A": [[4.47, 3.12, 7.65], [2.23, 4.41, 8.04], [4.47, 6.92, 8.17], [4.47, 0.69, 8.51], [2.23, 1.92, 9.36], [2.23, 4.85, 10.71], [4.47, 6.15, 11.47], [2.23, 8.62, 11.74], [2.23, 2.46, 11.97], [0.0, 3.74, 12.73], [4.47, 6.6, 14.18], [2.23, 7.89, 14.98], [2.23, 1.71, 15.19], [4.47, 4.18, 15.39], [2.23, 5.48, 16.19], [2.23, 8.33, 17.64], [2.23, 0.98, 18.44], [0.0, 3.45, 18.65], [2.23, 5.92, 18.85], [0.0, 7.21, 19.65], [2.23, 1.42, 21.1], [0.0, 2.71, 21.9], [2.23, 5.18, 22.11], [4.47, 7.65, 22.31], [0.0, 0.3, 23.11], [4.47, 3.15, 24.56], [2.23, 4.45, 25.34], [4.45, 6.95, 25.58], [0.03, 0.74, 25.79], [2.27, 1.99, 26.54], [2.31, 4.87, 27.96], [0.0, 6.17, 28.84], [0.13, 17.16, 29.32], [2.39, 2.45, 29.19], [0.18, 3.67, 29.79], [2.23, 11.77, 7.65], [4.47, 13.05, 8.04], [2.23, 15.56, 8.17], [2.23, 9.33, 8.51], [4.47, 10.56, 9.36], [4.47, 13.49, 10.71], [2.23, 14.79, 11.47], [4.47, 17.26, 11.74], [4.47, 11.1, 11.97], [2.23, 12.39, 12.73], [2.23, 15.24, 14.18], [0.0, 16.53, 14.98], [0.0, 10.36, 15.19], [2.23, 12.83, 15.39], [0.0, 14.12, 16.19], [4.47, 16.97, 17.64], [0.0, 9.62, 18.44], [2.23, 12.09, 18.65], [4.47, 14.56, 18.85], [2.23, 15.85, 19.65], [4.47, 10.06, 21.1], [2.23, 11.35, 21.9], [0.0, 13.82, 22.11], [2.23, 16.29, 22.31], [2.23, 8.94, 23.11], [2.23, 11.79, 24.56], [0.0, 13.08, 25.28], [2.25, 15.57, 25.55], [2.21, 9.37, 25.8], [4.44, 10.69, 26.55], [4.46, 13.6, 27.91], [2.27, 14.85, 28.71], [2.08, 8.74, 29.21], [4.39, 11.18, 29.16], [2.15, 12.47, 29.79], [0.67, 7.95, 56.35], [2.3, 6.22, 56.03], [0.07, 7.95, 53.99], [2.92, 6.22, 53.68], [1.87, 7.94, 50.94], [0.25, 6.21, 50.65], [2.48, 7.94, 48.56], [4.11, 6.21, 48.27], [0.77, 7.97, 45.62], [2.39, 6.24, 45.33], [0.16, 7.97, 43.24], [3.0, 6.25, 42.95], [1.87, 7.94, 40.31], [0.25, 6.21, 40.02], [2.48, 7.94, 37.93], [4.11, 6.21, 37.64], [0.81, 7.86, 34.7], [2.35, 6.18, 34.45], [0.3, 8.04, 32.2], [3.38, 6.3, 31.24], [0.67, 11.4, 56.35], [2.3, 9.68, 56.03], [0.07, 11.4, 53.99], [2.92, 9.68, 53.68], [1.87, 11.39, 50.94], [0.25, 9.67, 50.65], [2.48, 11.4, 48.56], [4.11, 9.67, 48.27], [0.77, 11.43, 45.62], [2.39, 9.7, 45.33], [0.16, 11.43, 43.24], [3.0, 9.7, 42.95], [1.87, 11.39, 40.31], [0.25, 9.67, 40.02], [2.48, 11.4, 37.93], [4.11, 9.67, 37.64], [0.83, 11.33, 35.0], [2.46, 9.63, 34.56], [0.24, 11.46, 32.67], [3.13, 9.75, 32.23], [0.67, 14.86, 56.35], [2.3, 13.13, 56.03], [0.07, 14.86, 53.99], [2.92, 13.13, 53.68], [1.87, 14.85, 50.94], [0.25, 13.13, 50.65], [2.48, 14.86, 48.56], [4.11, 13.12, 48.27], [0.77, 14.89, 45.62], [2.39, 13.16, 45.33], [0.16, 14.89, 43.24], [3.0, 13.16, 42.95], [1.87, 14.85, 40.31], [0.25, 13.13, 40.02], [2.48, 14.86, 37.93], [4.11, 13.12, 37.64], [0.68, 14.89, 34.91], [2.36, 13.17, 34.63], [0.06, 14.91, 32.5], [3.05, 13.1, 32.35], [0.67, 1.03, 56.35], [2.3, 16.59, 56.03], [0.07, 1.03, 53.99], [2.92, 16.59, 53.68], [1.87, 1.02, 50.94], [0.25, 16.58, 50.65], [2.48, 1.03, 48.56], [4.11, 16.58, 48.27], [0.77, 1.06, 45.62], [2.39, 16.61, 45.33], [0.16, 1.06, 43.24], [3.0, 16.62, 42.95], [1.87, 1.02, 40.31], [0.25, 16.58, 40.02], [2.48, 1.03, 37.93], [4.11, 16.58, 37.64], [0.64, 1.13, 34.91], [2.29, 16.63, 34.62], [4.44, 1.07, 32.46], [2.81, 16.6, 32.31], [0.67, 4.49, 56.35], [2.3, 2.76, 56.03], [0.07, 4.49, 53.99], [2.92, 2.76, 53.68], [1.87, 4.48, 50.94], [0.25, 2.75, 50.65], [2.48, 4.48, 48.56], [4.11, 2.75, 48.27], [0.77, 4.51, 45.62], [2.39, 2.78, 45.33], [0.16, 4.51, 43.24], [3.0, 2.79, 42.95], [1.87, 4.48, 40.31], [0.25, 2.75, 40.02], [2.48, 4.48, 37.93], [4.11, 2.75, 37.64], [0.76, 4.61, 34.94], [2.29, 2.8, 34.73], [0.02, 4.44, 32.2], [2.67, 2.8, 32.19]], "relaxed_positions_A": [[4.47, 3.12, 7.65], [2.23, 4.41, 8.04], [4.47, 6.92, 8.17], [4.47, 0.69, 8.51], [2.23, 1.92, 9.36], [2.23, 4.85, 10.71], [4.47, 6.15, 11.47], [2.23, 8.62, 11.74], [2.23, 2.46, 11.97], [0.0, 3.74, 12.73], [4.47, 6.6, 14.18], [2.23, 7.89, 14.98], [2.23, 1.71, 15.19], [4.47, 4.18, 15.39], [2.23, 5.48, 16.19], [2.23, 8.33, 17.64], [2.23, 0.98, 18.44], [0.0, 3.45, 18.65], [2.23, 5.92, 18.85], [0.0, 7.21, 19.65], [2.23, 1.42, 21.1], [0.0, 2.71, 21.9], [2.23, 5.18, 22.11], [4.47, 7.65, 22.31], [0.0, 0.3, 23.11], [4.47, 3.15, 24.56], [2.23, 4.45, 25.35], [4.45, 6.96, 25.57], [0.03, 0.74, 25.81], [2.27, 1.99, 26.54], [2.31, 4.88, 27.96], [-0.0, 6.17, 28.84], [0.13, 17.17, 29.29], [2.39, 2.46, 29.2], [0.19, 3.68, 29.79], [2.23, 11.77, 7.65], [4.47, 13.05, 8.04], [2.23, 15.56, 8.17], [2.23, 9.33, 8.51], [4.47, 10.56, 9.36], [4.47, 13.49, 10.71], [2.23, 14.79, 11.47], [4.47, 17.26, 11.74], [4.47, 11.1, 11.97], [2.23, 12.39, 12.73], [2.23, 15.24, 14.18], [0.0, 16.53, 14.98], [0.0, 10.36, 15.19], [2.23, 12.83, 15.39], [0.0, 14.12, 16.19], [4.47, 16.97, 17.64], [0.0, 9.62, 18.44], [2.23, 12.09, 18.65], [4.47, 14.56, 18.85], [2.23, 15.85, 19.65], [4.47, 10.06, 21.1], [2.23, 11.35, 21.9], [0.0, 13.82, 22.11], [2.23, 16.29, 22.31], [2.23, 8.94, 23.11], [2.23, 11.79, 24.56], [0.0, 13.08, 25.3], [2.25, 15.57, 25.56], [2.21, 9.37, 25.81], [4.44, 10.69, 26.55], [4.46, 13.59, 27.91], [2.26, 14.85, 28.73], [2.08, 8.74, 29.2], [4.39, 11.17, 29.18], [2.16, 12.46, 29.76], [0.57, 7.96, 56.3], [2.19, 6.23, 55.97], [-0.04, 7.96, 53.94], [2.81, 6.23, 53.63], [1.77, 7.95, 50.88], [0.14, 6.22, 50.59], [2.38, 7.95, 48.5], [4.0, 6.22, 48.21], [0.66, 7.98, 45.56], [2.29, 6.25, 45.27], [0.05, 7.98, 43.19], [2.9, 6.26, 42.9], [1.77, 7.95, 40.26], [0.14, 6.22, 39.97], [2.38, 7.95, 37.88], [4.0, 6.22, 37.59], [0.8, 7.87, 34.68], [2.36, 6.19, 34.44], [0.32, 8.05, 32.2], [3.38, 6.3, 31.27], [0.57, 11.41, 56.3], [2.19, 9.69, 55.97], [-0.04, 11.41, 53.94], [2.81, 9.69, 53.63], [1.77, 11.4, 50.88], [0.14, 9.68, 50.59], [2.38, 11.41, 48.5], [4.0, 9.68, 48.21], [0.66, 11.44, 45.56], [2.29, 9.71, 45.27], [0.05, 11.44, 43.19], [2.9, 9.71, 42.9], [1.77, 11.4, 40.26], [0.14, 9.68, 39.97], [2.38, 11.41, 37.88], [4.0, 9.68, 37.59], [0.84, 11.34, 35.01], [2.45, 9.63, 34.56], [0.24, 11.47, 32.69], [3.15, 9.77, 32.22], [0.57, 14.87, 56.3], [2.19, 13.14, 55.97], [-0.04, 14.87, 53.94], [2.81, 13.14, 53.63], [1.77, 14.86, 50.88], [0.14, 13.14, 50.59], [2.38, 14.87, 48.5], [4.0, 13.13, 48.21], [0.66, 14.9, 45.56], [2.29, 13.17, 45.27], [0.05, 14.9, 43.19], [2.9, 13.17, 42.9], [1.77, 14.86, 40.26], [0.14, 13.14, 39.97], [2.38, 14.87, 37.88], [4.0, 13.13, 37.59], [0.68, 14.89, 34.89], [2.36, 13.18, 34.63], [0.04, 14.92, 32.49], [3.05, 13.1, 32.35], [0.57, 1.04, 56.3], [2.19, 16.6, 55.97], [-0.04, 1.04, 53.94], [2.81, 16.6, 53.63], [1.77, 1.03, 50.88], [0.14, 16.59, 50.59], [2.38, 1.04, 48.5], [4.0, 16.59, 48.21], [0.66, 1.07, 45.56], [2.29, 16.62, 45.27], [0.05, 1.07, 43.19], [2.9, 16.63, 42.9], [1.77, 1.03, 40.26], [0.14, 16.59, 39.97], [2.38, 1.04, 37.88], [4.0, 16.59, 37.59], [0.64, 1.14, 34.9], [2.27, 16.65, 34.62], [4.44, 1.08, 32.46], [2.8, 16.62, 32.31], [0.57, 4.5, 56.3], [2.19, 2.77, 55.97], [-0.04, 4.5, 53.94], [2.81, 2.77, 53.63], [1.77, 4.49, 50.88], [0.14, 2.76, 50.59], [2.38, 4.49, 48.5], [4.0, 2.76, 48.21], [0.66, 4.53, 45.56], [2.29, 2.79, 45.27], [0.05, 4.53, 43.19], [2.9, 2.8, 42.9], [1.77, 4.49, 40.26], [0.14, 2.76, 39.97], [2.38, 4.49, 37.88], [4.0, 2.76, 37.59], [0.78, 4.61, 34.92], [2.28, 2.8, 34.72], [0.04, 4.44, 32.19], [2.7, 2.8, 32.17]], "largest_force_eV_per_A": 0.035}, "run_times": ["structure search with the learned potential PET-MAD and D3 (170 atoms): 300 s on 16 vCPUs (AMD EPYC).", "r²SCAN+rVV10 potentials and edges of a bulk crystal in our DFT code, 2 runs (5 to 8 atoms): 4 to 6 s each on 16 vCPUs (AMD EPYC, Intel Xeon).", "HSE06 band edges of a bulk crystal in our DFT code, 2 runs (5 to 8 atoms): 6 s each on 16 vCPUs (AMD EPYC).", "r²SCAN+rVV10 relaxation of a slab in our DFT code, 3 runs (70 to 170 atoms): 151 to 894 s each on 16 vCPUs (Intel Xeon).", "r²SCAN+rVV10 single point of a slab in our DFT code, 3 runs (70 to 170 atoms): 100 to 610 s each on 16 vCPUs (Intel Xeon)."]}